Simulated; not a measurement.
{"formula": "Ca4InSi3", "space_group": "Pmm2", "property": "orbital make-up of the electronic states", "method": {"name": "r²SCAN, with Löwdin's projections of the states", "program": "our DFT code", "known_error": "In our tests on 61 crystals, our DFT code and VASP agreed within 0.05 eV on a centre and 1 point on a share nine times in ten, but another choice of orbitals often changes a share by 10 to 60% of itself, and typically moves a centre by 0.1 eV, or by 0.3 for an early metal's d and 0.7 for a metal's p."}, "notes": ["Our DFT code projects the states on free atoms' orbitals, made orthogonal by Löwdin's method, and our own script averages over energy, so counts and shares are approximate.", "A shell's centre is the mean energy of the middle 80% of its filled states, over all its element's atoms, and its marks are the means around their 10% and 90% points. Its count includes its share of the bonds, so a formally empty shell has one too.", "Energies are from the Fermi level, and states are counted down to −17 eV. A shell may have gaps between its marks, so its centre is a mean and needn't be a level. Weight in a distant band can pull a mark far out, and the centre too.", "Densities of states are of both spins, and are converged to about 5%, except beside narrow peaks and in dips. Those at the Fermi level are averaged over about 0.1 eV, so beside a steep edge they take in its tail.", "The rest of the states lies in shells that aren't named, such as most elements' outer s, or in no orbital, as between the atoms. Most metals' empty p shells aren't projected on, so their neighbours' counts and shares take in part of that weight.", "The empty d shell of Ca is projected on for the shares, and not for the counts.", "The d shell of Ca is wide enough to take in part of the neighbours' states, so its weight at the Fermi level can be too high.", "These states are calculated without spin–orbit coupling, which would split In 5p."], "values": {"filled_shells": {"In 5s": {"electrons_per_atom": 1.4, "centre_eV": -5.64, "lower_mark_eV": -8.6, "upper_mark_eV": -2.3}, "In 5p": {"electrons_per_atom": 2.9, "centre_eV": -1.99, "lower_mark_eV": -6.2, "upper_mark_eV": -0.6}, "Si 3p": {"electrons_per_atom": 3.7, "centre_eV": -2.41, "lower_mark_eV": -5.6, "upper_mark_eV": -0.8}}, "states_at_the_fermi_level_per_eV_per_atom": 0.18, "mean_states_per_eV_per_atom_in_ranges_from_the_fermi_level": {"−1.5 to 0 eV": 0.47, "−0.3 to 0 eV": 0.19, "0 to 0.3 eV": 0.23, "0 to 1.5 eV": 0.51}, "shares_at_the_fermi_level_percent": {"Ca 3d": 47, "Si 3p": 24, "In 5p": 20, "In 5s": 1, "the rest": 8}, "states_at_the_fermi_level_per_eV_per_atom_of_its_element": {"Ca 3d": 0.17, "In 5s": 0.008, "In 5p": 0.28, "Si 3p": 0.12}}, "structure": {"cell": {"a": 4.109, "b": 4.553, "c": 10.951}, "sites": [["Ca", "1a", 0, 0, 0], ["Ca", "1b", 0, 0.5, 0.4819], ["Ca", "1c", 0.5, 0, 0.264], ["Ca", "1d", 0.5, 0.5, 0.7719], ["In", "1a", 0, 0, 0.6992], ["Si", "1b", 0, 0.5, 0.1945], ["Si", "1c", 0.5, 0, 0.5455], ["Si", "1d", 0.5, 0.5, 0.0644]], "relaxed_in": "r²SCAN", "starting_structure": "a guess, made by putting other elements into a known structure and scaling its cell"}, "ground_state": {"method": "r²SCAN", "program": "our DFT code", "energy_above_hull_meV_per_atom": 32, "magnetic_order": "none"}, "notes_on_the_results": {"notes": ["Within 1.5 eV of the Fermi level the density of states, per eV and atom and averaged over about 0.1 eV, is highest (0.80) at the lower end of that range. Within 1.5 eV of the Fermi level it is lowest (0.18) at −0.05 eV."]}, "run_times": {"this_property": ["Our DFT code, r²SCAN single point with density of states, 2 runs (8 atoms, 288 k-points, 1,440-point k-mesh for the density of states): 25 to 28 s each on 16 vCPUs (AMD EPYC).", "Of these, the runs added for the analysis of the shells (methods run: r²SCAN) used 7.5 vCPU-minutes.", "Of these, the runs added for the analysis of the Fermi level (methods run: r²SCAN) used 6.7 vCPU-minutes.", "A calculation may also rest on runs that weren't added for it."]}}